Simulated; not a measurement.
{"material": "P-4m2 InGaAs₂(100) [zincblende (110)] on F-43m VFeSb(110)", "family": "junctions of semiconductors and insulators", "design": {"substrate": "VFeSb", "film": "InGaAs2", "fit": 1}, "method": "One abrupt interface between two stoichiometric slabs in vacuum, at 0 K, with the film strained to the substrate. Indices are on the axes of each space group's standard setting. Each crystal was relaxed beforehand in r²SCAN+rVV10 in VASP. The learned potential PET-MAD ranked its faces and endings, and with D3 chose the arrangement, and but for magnetic metals and some other magnets set the film's thinning and inner displacements and each slab's far face, which DFT holds as they are. r²SCAN+rVV10 in our DFT code (PAW, 480 eV, dipole correction) relaxed up to 6 Å on each side of the interface, and the same atoms of each slab alone, for up to three pairs of endings. The values are those of the pair with the highest work of separation less the cost of its two cuts, which is the potential's less what the bare slabs gain in DFT. Band edges are those of the unstrained bulk crystals in HSE06, plus any spin–orbit shift from r²SCAN in VASP, lined up by the atoms' potentials in each slab's middle, and followed to the interface along any field there.", "check_against_measurements": {"summary": "The valence offsets were compared with published measurements on 103 pairs, whatever face was measured, and the conduction offsets on 40, many of them derived from measured gaps. They were 0.91 and 0.93 eV off (root mean square). Half of the valence offsets were within 0.38 eV, but 19 missed by over 1 eV, and the worst by 3.9 eV. Sorted afterwards, those with a face that is said to be made neutral by a partly filled plane, or with a warning of a field, did no better than predicting no change, and those with a gap of over 6 eV were about 1.2 eV off. The work and the dipole are unchecked. About a fifth of the library was added after this comparison: most of its magnets, ordered alloys and semimetals, every crystal of over 24 atoms, and those with Pr, Nd or a noble gas.", "properties": {"valence offset": {"bar": "missed, with a mean error in a change of 0.92 eV, against a bar of 0.35 and 1.76 for predicting no change", "least_change_taken_as_resolved": "0.95 eV"}, "conduction offset": {"bar": "missed, with a mean error in a change of 0.70 eV, against a bar of 0.35 and 1.42 for predicting no change", "least_change_taken_as_resolved": "0.95 eV"}}}, "known_limit": "Our DFT code often warns that a k-mesh, which is shifted off Γ, lacks the crystal's symmetry. For 107 bulk crystals with that warning, the HSE06 gaps were within 0.1 eV of VASP's. Its effect on the slabs is untested.", "warnings": ["Under this face, InGaAs₂'s ordered cell has planes with unlike shares of In and Ga, where a random alloy's are alike. So its bare levels and the values belong to this ordering and ending, and needn't be the alloy's.", "InGaAs₂ is a small ordered cell, which stands for a crystal whose mixed atoms are usually disordered. Its gap and band edges may differ from a random one's by a few tenths of an eV.", "Nothing tests how far the two crystals would react in time, or whether this interface could be grown. Other faces, endings or oxygen contents can give very different values."], "caution": "Some of these results are doubtful; see the notes after them.", "substrate": {"formula": "VFeSb", "space_group": "F-43m", "lattice_lengths_A": [5.738, 5.738, 5.738], "face": "(110)", "cells_in_the_ending": 1, "outer_planes_before_relaxing": "VFeSb, VFeSb at 2.0 Å", "on_the_relaxed_bare_face": "each element's outermost atom lies at a depth of 0.0 Å for Sb, 0.4 Å for Fe and 0.5 Å for V", "hse06_gap_eV": 1.44, "r2scan_rvv10_gap_without_spin_orbit_coupling_eV": 0.6, "spin_orbit_coupling_included": true, "bare_ionisation_energy_eV": 4.92, "bare_electron_affinity_eV": 3.47}, "film": {"formula": "InGaAs2", "space_group": "P-4m2", "lattice_lengths_A": [4.129, 4.129, 5.929], "face": "(100)", "cells_in_the_ending": 1, "outer_planes_before_relaxing": "GaAs, InAs at 2.1 Å", "on_the_relaxed_bare_face": "each element's outermost atom lies at a depth of 0.0 Å for As, 0.8 Å for Ga and 2.3 Å for In", "note": "The lattice lengths are the unstrained crystal's, and the bare levels the strained film's.", "hse06_gap_eV": 0.56, "r2scan_rvv10_gap_without_spin_orbit_coupling_eV": 0.33, "spin_orbit_coupling_included": true, "bare_ionisation_energy_eV": 5.14, "bare_electron_affinity_eV": 4.58}, "fit": "1 cell of InGaAs₂(100) on 1 of VFeSb(110), with [010] along [1-10], in 23.3 Å² and 57 atoms; the film is strained by −1.7% and −3.2% in the plane and +2.0% along its normal", "values": {"valence_offset_eV": -0.23, "conduction_offset_eV": -1.12, "work_of_separation_J_per_m2": 2.4, "shortest_distance_across_A": 2.3, "interface_dipole_eV": -0.01, "alignment": "staggered (type II), with the lower conduction edge in InGaAs₂ and the higher valence edge in VFeSb"}, "standard_errors": {"valence_offset_eV": 0.2, "conduction_offset_eV": 0.2, "interface_dipole_eV": 0.2}, "definitions": {"valence_offset_eV": "The film's valence edge less the substrate's.", "conduction_offset_eV": "The film's conduction edge less the substrate's.", "work_of_separation_J_per_m2": "The energy to part the interface into two relaxed slabs, with the film still strained.", "shortest_distance_across_A": "The shortest distance between an atom of the substrate and one of the film.", "interface_dipole_eV": "How far joining raises the film's levels against the substrate's, from where a common vacuum level puts them.", "standard_errors": "Rough allowances for tied endings, a field in a slab, charge in r²SCAN's bands or a semimetal's gap on the k-mesh. They aren't statistical, and leave out the method's own error."}, "search": ["the learned potential PET-MAD, with D3's dispersion, relaxed 32 placings of 2 pairs of endings, and has a work of separation of 2.42 J/m² for this one", "VFeSb ends, before relaxing and in one cell of its face, in VFeSb, VFeSb at 2.0 Å", "InGaAs₂ ends, before relaxing and in one cell of its face, in GaAs, InAs at 2.1 Å", "InGaAs₂'s indices are on its ordered cell's axes, and its (100) is the (110) face of its parent zincblende"], "other_endings": ["in the same DFT with InGaAs₂ ending in InAs, GaAs at 2.1 Å, which ranks 0.16 J/m² behind: valence offset −0.24 eV, conduction offset −1.13 eV, dipole −0.30 eV and work of separation 2.23 J/m², with a bare ionisation energy of 4.86 eV for InGaAs₂ and As–Fe nearest across (its joined cell's furthest atom, of As, moved 0.26 Å; less sure, for charge in r²SCAN's own bands and states deep in a bare slab's gap)"], "bonding": "shortest distance across 2.30 Å (As–Fe, the film's atom first); contacts within 1.17 times their covalent radii and 0.7 Å of both atoms' shortest: As–Fe 4.3 per nm² at 2.30 Å, Ga–V 4.3 per nm² at 2.58 Å, Ga–Sb 4.3 per nm² at 2.69 Å, As–V 8.6 per nm² at 2.77 Å", "structure": {"cell_A": [[4.058, 0.0, 0.0], [0.0, 5.738, 0.0], [0.0, 0.0, 60.48]], "symbols": "V Fe Sb V Fe Sb V Fe Sb V Fe Sb V Fe Sb V Fe Sb V Fe Sb V Fe Sb V Fe Sb V Fe Sb V Fe Sb In As Ga As In As Ga As In As Ga As In As Ga As In As Ga As In As Ga As", "substrate_atoms": 33, "positions_from_the_learned_potential_A": [[4.06, 5.59, 7.71], [2.03, 4.2, 7.71], [4.06, 2.68, 7.29], [2.03, 2.85, 9.41], [4.06, 1.35, 9.49], [2.03, 5.71, 9.62], [0.0, 5.7, 11.61], [2.03, 4.27, 11.63], [4.06, 2.83, 11.51], [2.03, 2.87, 13.59], [0.0, 1.43, 13.59], [2.03, 0.0, 13.59], [0.0, 0.0, 15.62], [2.03, 4.3, 15.62], [0.0, 2.87, 15.62], [2.03, 2.87, 17.65], [0.0, 1.43, 17.65], [2.03, 0.0, 17.65], [0.0, 0.0, 19.67], [2.03, 4.3, 19.67], [0.0, 2.87, 19.67], [2.03, 2.87, 21.7], [0.0, 1.43, 21.7], [2.03, 0.0, 21.7], [0.0, 5.71, 23.71], [2.03, 4.28, 23.68], [0.0, 2.84, 23.75], [2.03, 2.82, 25.79], [4.06, 1.38, 25.77], [2.03, 5.71, 25.69], [4.06, 5.61, 27.72], [2.03, 4.27, 27.64], [0.0, 2.79, 27.84], [2.03, 3.55, 52.55], [0.0, 2.12, 53.19], [0.01, 1.11, 50.94], [2.04, 5.49, 50.87], [2.03, 3.96, 48.75], [0.0, 2.36, 48.78], [0.0, 1.1, 46.66], [2.03, 5.49, 46.66], [2.03, 3.98, 44.56], [0.0, 2.39, 44.56], [0.0, 1.1, 42.45], [2.03, 5.49, 42.45], [2.03, 3.98, 40.35], [0.0, 2.39, 40.35], [0.0, 1.1, 38.24], [2.03, 5.49, 38.24], [2.03, 3.98, 36.14], [0.0, 2.39, 36.14], [0.0, 1.08, 34.08], [2.03, 5.47, 34.0], [2.03, 4.01, 31.85], [0.0, 2.42, 32.0], [0.0, 1.17, 29.97], [2.03, 5.44, 29.65]], "relaxed_positions_A": [[4.06, 5.59, 7.71], [2.03, 4.2, 7.71], [4.06, 2.68, 7.29], [2.03, 2.85, 9.41], [4.06, 1.35, 9.49], [2.03, 5.71, 9.62], [0.0, 5.7, 11.61], [2.03, 4.27, 11.63], [4.06, 2.83, 11.51], [2.03, 2.87, 13.59], [0.0, 1.43, 13.59], [2.03, 0.0, 13.59], [0.0, 0.0, 15.62], [2.03, 4.3, 15.62], [0.0, 2.87, 15.62], [2.03, 2.87, 17.65], [0.0, 1.43, 17.65], [2.03, 0.0, 17.65], [0.0, 0.0, 19.67], [2.03, 4.3, 19.67], [0.0, 2.87, 19.67], [2.03, 2.87, 21.7], [0.0, 1.43, 21.7], [2.03, 0.0, 21.7], [0.0, 5.72, 23.71], [2.03, 4.29, 23.71], [0.0, 2.85, 23.75], [2.03, 2.86, 25.8], [4.06, 1.41, 25.79], [2.03, 5.75, 25.7], [4.06, 5.67, 27.78], [2.03, 4.32, 27.67], [0.0, 2.84, 27.84], [2.03, 3.57, 52.59], [-0.0, 2.15, 53.23], [0.01, 1.14, 50.98], [2.04, 5.51, 50.91], [2.03, 3.99, 48.79], [0.0, 2.39, 48.82], [0.0, 1.12, 46.7], [2.03, 5.51, 46.7], [2.03, 4.0, 44.6], [0.0, 2.41, 44.6], [0.0, 1.12, 42.49], [2.03, 5.51, 42.49], [2.03, 4.0, 40.39], [0.0, 2.41, 40.39], [0.0, 1.12, 38.28], [2.03, 5.51, 38.28], [2.03, 4.0, 36.18], [0.0, 2.41, 36.18], [0.0, 1.1, 34.11], [2.03, 5.49, 34.04], [2.03, 4.06, 31.84], [0.0, 2.46, 32.06], [0.0, 1.24, 30.01], [2.03, 5.48, 29.65]], "largest_force_eV_per_A": 0.039}, "notes_on_the_results": {"warnings": ["Alone, the slab of VFeSb has states deep in its gap, as a face that isn't fully reconstructed does. Its bare levels, the dipole and the work may therefore be far from a real surface's, and so may the line-up where the crystals hardly bond.", "In r²SCAN's narrower gaps the two crystals' bands overlap, so charge that passes between them may make the offsets too small."]}, "run_times": ["structure search with the learned potential PET-MAD and D3 (57 atoms): 189 s on 16 vCPUs (Intel Xeon).", "r²SCAN+rVV10 potentials and edges of a bulk crystal in our DFT code, 2 runs (3 to 4 atoms): 6 to 7 s each on 16 vCPUs (AMD EPYC, Intel Xeon).", "HSE06 band edges of a bulk crystal in our DFT code, 2 runs (3 to 4 atoms): 7 to 13 s each on 16 vCPUs (AMD EPYC).", "r²SCAN+rVV10 relaxation of a slab in our DFT code, 5 runs (24 to 57 atoms): 53 to 575 s each on 16 vCPUs (Intel Xeon).", "r²SCAN+rVV10 single point of a slab in our DFT code, 5 runs (24 to 57 atoms): 39 to 224 s each on 16 vCPUs (Intel Xeon)."]}